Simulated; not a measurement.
{"reaction": "Ru(cyclo[CHCHCHCHN])(EtCp) + SiH(OSiH3)3 → RuH(cyclo[CHCHCHCHN]) + Si(OSiH3)3(cyclo[C(CH2CH3)CHCHCHCH])", "site": "SiH(OSiH3)3 stands for a hydride. The surface is silica.", "what": "Exchange. It breaks Ru–C and Si–H, and makes Ru–H and Si–C.", "abbreviations": {"EtCp": "ethylcyclopentadienyl, C7H9"}, "about": "In area-selective deposition, unwanted growth often starts at a few sites or flaws of the surface that should stay bare. This is one first reaction at such a site, of a precursor, a fragment of one, an inhibitor, a co-reactant or a by-product. The second reactant is a small molecule that stands for one site of a surface, and its other groups only cap the bonds that would go on into the solid. It's free in the gas, so it lacks the solid's stiffness, crowding and neighbouring sites, and a cap that bends round and binds can set a value or a trend. Each molecule is taken as a monomer, though some dimerise, as many of Al's do. The entropies and rates are those of two free molecules, so they don't give a chance of sticking to a surface. The reaction was listed by rule, so the same pair may react faster in another way, and its molecules may never have been made. A complex may be held by a cap, and needn't be the lowest. Formulas show which atoms were joined at the start, and no multiple bonds.", "method": {"program": "PySCF 2.15.1, in Gaussian basis sets with density fitting. Elements beyond Kr have scalar-relativistic core potentials, and lighter ones no relativity.", "search": "The learned potential OrbMol-v2 searched each molecule's shapes, conformers and spins. It sought the path from random guesses with the bonds half made, and by drawing the free molecules together, and followed each saddle down on both sides. Isomers of one complex are taken to interconvert freely.", "structures": "The lowest few forms of each molecule and the lowest path's saddles were relaxed in ωB97X-D3(BJ), in def2-TZVP with def2-SVP on C and H. So were that path's intermediates, and the reactants' complex and the deepest one where the potential binds them by over 34 kJ/mol, in one whole spin. That functional also gave the harmonic vibrations (by finite differences), the dipoles, the Mayer bond orders and the Hirshfeld charges, whose free atoms are spherical, spin-restricted Hartree–Fock ones.", "energies": "Single points on those structures in def2-TZVPD, with no counterpoise correction. ωB97M-V is the main method, and each molecule has the spin that is lowest in it. Open shells are unrestricted, and so is a singlet saddle, pair's complex or molecule with a partly filled d shell, where ωB97X-D3(BJ) finds that lower. Those states were tested for stability only in that functional, from which the others start. The d⁰ molecules of Cr, Ru and Os were tested too, unless a doubt says otherwise, but are taken as open shells only where all four functionals prefer that by 8 kJ/mol or more, since exact exchange favours it. Other singlet molecules are restricted and untested. r²SCAN has no exact exchange, and usually puts barriers too low. Spin–orbit coupling is left out, but for the levels of free O, OH and halogen atoms, which are from separate first-order PBE0 runs in our DFT code.", "thermal_terms": "Ideal gases at 1 bar, of rigid rotors with unscaled harmonic vibrations, each in one conformer. The entropy of modes under about 100 cm⁻¹ is damped by Grimme's formula. All the methods share these terms.", "rates": "Transition-state theory from the free reactants over each saddle, with Eckart's tunnelling. That is in series with their meeting, as hard spheres 5 Å across, and with the products' parting, by detailed balance with such a meeting (or for a single product, with its falling apart at kT/h). They're forward rates, in the limit of high pressure, with any complex in a steady state. An error of 10 kJ/mol changes one eightfold at 300 °C. The shared entropies' error can be tenfold too, and isn't in the spread."}, "known_errors": ["Against measurements on small molecules, ωB97M-V missed three of our five marks. Its reaction enthalpies are off by 7 kJ/mol on average (8%) in 27 cases with no transition metal, which passed, and by 20 (24%) in 14 with one, which missed. Its 16 rates of abstraction are off threefold on average, which passed. Its 12 other rates are off twentyfold, and their changes between like cases by 106%, which missed. The worst are its only two of transition metals: Ti(NMe2)4 with NH3 is ten million times too slow, for no known reason, and Fe(CO)4 with H2, which changes spin, 20,000 times too fast. Its 20 activation energies are off by 7 kJ/mol (42%), which missed. In that order CCSD(T), which lacks that Ti case, is off by 6%, 16%, elevenfold, eightfold and 21%. Four more cases have no calculated rate. Nearly all the rates are of silanes and germanes, and none is of Mo, W, Ru, Rh or Ir, nor of an exchange between centres, a silylation, an addition to an oxo or a transfer of O.", "In 47 random cases with a rate, most of them small, a separate search from other random starts gave one over ten times higher in 1 (2%), by 300,000 times, and over ten times lower in 2.", "DFT refines only the potential's lowest saddle for a stage, unless that fails. ", "No site's model was checked against a measurement on a surface. So a small difference between two sites may be chance."], "molecules": {"Ru(cyclo[CHCHCHCHN])(EtCp)": {"spin": "singlet", "reacting_bonds": ["Ru–C 2.16 Å, order 0.53; summed over that group's 5 donor atoms, 2.51"], "charges_e": ["Ru +0.31"], "dipole_D": 1.69, "symmetry_number": 1}, "SiH(OSiH3)3": {"spin": "singlet", "reacting_bonds": ["Si–H 1.47 Å, order 0.97"], "charges_e": ["Si +0.56"], "dipole_D": 0.9, "symmetry_number": 3}, "RuH(cyclo[CHCHCHCHN])": {"spin": "singlet", "reacting_bonds": ["Ru–H 1.63 Å, order 0.92"], "charges_e": ["Ru +0.33"], "dipole_D": 0.39, "symmetry_number": 1}, "Si(OSiH3)3(cyclo[C(CH2CH3)CHCHCHCH])": {"spin": "singlet", "reacting_bonds": ["Si–C 1.88 Å, order 0.92"], "charges_e": ["Si +0.55"], "dipole_D": 0.65, "symmetry_number": 1}}, "reaction_enthalpy_at_298_K_kJ_mol": {"ωB97M-V": 331.6, "PW6B95-D3(BJ)": 344.9, "PBE0-D3(BJ)": 333.3, "r²SCAN-D4": 330.2, "range": "14.7 kJ/mol, 4% of their mean size", "signs": "agree"}, "of_which_zero_point_kJ_mol": -8.9, "reaction_entropy_at_298_K_J_mol_K": 15.1, "ωB97M-V_reaction_free_energy_at_1_bar_kJ_mol": {"100 °C": 326.0, "200 °C": 324.4, "300 °C": 322.7, "400 °C": 320.9}, "paths": [{"whole_spin": "singlet", "tries": 124, "path": "The lowest found. A lower one may exist.", "stages": [{"imaginary_mode_cm-1": "127i", "enthalpy_over_the_free_reactants_at_298_K_kJ_mol": {"ωB97M-V": 79.9, "PW6B95-D3(BJ)": 75.8, "PBE0-D3(BJ)": 78.1, "r²SCAN-D4": 77.1, "range": "4.1 kJ/mol, 5% of their mean size", "signs": "agree"}, "of_which_zero_point_kJ_mol": 3.5, "entropy_at_298_K_J_mol_K": -210.4, "parting": ["Ru–C 2.10 Å, order 0.61; summed over that group's 5 donor atoms, 2.80", "Si–H 1.49 Å, order 0.77"], "forming": ["Ru–H 1.96 Å, order 0.19", "Si–C 3.79 Å, order 0.00"], "other_bonds_between_the_two": ["Ru–Si 3.05 Å, order 0.18"], "charge_on_the_first_reactants_atoms_e": 0.14, "structure_Å": "Ru 0.00 0.00 0.00; C -1.58 3.46 0.06; H -1.84 2.71 -0.70; H -0.74 4.06 -0.34; H -2.44 4.14 0.19; C -1.21 2.78 1.37; H -0.91 3.54 2.11; H -2.09 2.27 1.79; C -0.10 1.77 1.25; C 0.10 0.62 2.08; H -0.60 0.29 2.84; C 1.31 -0.04 1.70; H 1.72 -0.93 2.16; C 1.88 0.70 0.62; H 2.81 0.47 0.10; C 1.02 1.82 0.34; H 1.18 2.57 -0.43; C 0.24 -0.06 -2.16; H 0.92 0.70 -2.54; C 0.55 -1.39 -1.74; H 1.53 -1.86 -1.75; C -0.71 -2.05 -1.60; H -0.88 -3.09 -1.32; N -1.73 -1.22 -1.78; C -1.17 0.04 -2.02; H -1.81 0.88 -2.27; Si -4.62 1.31 -0.47; H -4.34 1.62 -1.89; H -4.86 2.58 0.26; H -5.82 0.45 -0.37; O -3.32 0.58 0.21; Si -2.81 -0.83 0.83; H -1.37 -1.19 0.74; O -3.02 -0.74 2.45; Si -4.24 -0.22 3.42; H -4.88 -1.38 4.10; H -3.67 0.70 4.44; H -5.26 0.51 2.62; O -3.71 -2.06 0.26; Si -4.25 -2.51 -1.23; H -5.52 -3.23 -0.96; H -3.33 -3.46 -1.89; H -4.57 -1.35 -2.09"}, {"imaginary_mode_cm-1": "140i", "enthalpy_over_the_free_reactants_at_298_K_kJ_mol": {"ωB97M-V": 212.5, "PW6B95-D3(BJ)": 209.5, "PBE0-D3(BJ)": 201.5, "r²SCAN-D4": 197.1, "range": "15.4 kJ/mol, 8% of their mean size", "signs": "agree"}, "of_which_zero_point_kJ_mol": 2.5, "entropy_at_298_K_J_mol_K": -227.2, "parting": ["Ru–C 2.13 Å, order 0.51; summed over that group's 5 donor atoms, 1.68", "Si–H 1.71 Å, order 0.39"], "forming": ["Ru–H 1.64 Å, order 0.53", "Si–C 2.00 Å, order 0.72"], "other_bonds_between_the_two": ["Ru–Si 2.67 Å, order 0.34"], "charge_on_the_first_reactants_atoms_e": 0.36, "structure_Å": "Ru 0.00 0.00 0.00; C -1.80 -2.07 -4.36; H -1.82 -2.47 -5.39; H -1.82 -2.93 -3.67; H -2.73 -1.49 -4.20; C -0.56 -1.21 -4.14; H -0.55 -0.36 -4.83; H 0.35 -1.79 -4.35; C -0.44 -0.66 -2.71; C -1.46 0.28 -2.27; H -1.72 1.19 -2.83; C -2.05 -0.11 -1.07; H -2.89 0.39 -0.57; C -1.48 -1.38 -0.68; H -1.83 -2.01 0.14; C -0.39 -1.62 -1.54; H 0.22 -2.52 -1.55; C 0.93 1.27 1.53; H 1.21 2.31 1.37; C 1.73 0.11 1.29; H 2.75 0.07 0.89; C 0.92 -1.00 1.65; H 1.18 -2.06 1.61; N -0.32 -0.59 2.11; C -0.31 0.78 2.02; H -1.18 1.36 2.32; Si 3.16 2.40 -1.37; H 3.70 2.96 -2.64; H 4.21 2.48 -0.32; H 2.02 3.26 -0.94; O 2.71 0.85 -1.52; Si 1.32 0.20 -2.31; H 0.47 1.09 -1.13; O 1.19 1.38 -3.48; Si 2.01 1.68 -4.86; H 1.33 1.02 -6.01; H 2.04 3.14 -5.10; H 3.40 1.16 -4.78; O 2.14 -1.16 -2.82; Si 3.67 -1.60 -2.40; H 3.90 -2.94 -3.01; H 3.81 -1.76 -0.92; H 4.71 -0.68 -2.90"}], "lowest_complexes_found": [{"what": "the reactants' complex", "enthalpy_over_the_free_reactants_at_298_K_kJ_mol": {"ωB97M-V": -36.9, "PW6B95-D3(BJ)": -37.8, "PBE0-D3(BJ)": -34.7, "r²SCAN-D4": -32.1, "range": "5.7 kJ/mol, 16% of their mean size", "signs": "agree"}, "entropy_at_298_K_J_mol_K": -186.9, "parting": ["Ru–C 2.15 Å, order 0.53; summed over that group's 5 donor atoms, 2.56", "Si–H 1.47 Å, order 0.96"], "forming": ["Ru–H 3.52 Å, order 0.00", "Si–C 4.62 Å, order 0.00"], "charge_on_the_first_reactants_atoms_e": 0.12}]}], "rates": {"°C": [100, 200, 300, 400], "log10_rate_constant_cm3_per_molecule_and_s": {"ωB97M-V": [-55.3, -45.4, -39.0, -34.6], "PW6B95-D3(BJ)": [-57.1, -46.9, -40.2, -35.5], "PBE0-D3(BJ)": [-55.5, -45.6, -39.1, -34.6], "r²SCAN-D4": [-55.1, -45.3, -38.8, -34.3], "range": [2.0, 1.6, 1.4, 1.2]}, "ωB97M-V_log10_chance_per_collision": [-45.6, -35.8, -29.4, -25.1], "ωB97M-V_limited_at_300_°C_by": "the products' parting, so this is only a ceiling, and the need to line up can make the real rate far lower", "ωB97M-V_tunnelling_factor_at_the_highest_saddle": [1.0, 1.0, 1.0, 1.0]}, "run_times": ["search over shapes, conformers and spins, with the learned potential OrbMol-v2, 2 runs (26 to 32 atoms): 200 to 277 s each on 16 vCPUs (AMD EPYC, Intel Xeon).", "ωB97X-D3(BJ) relaxations and vibrations, and single points in four functionals, in PySCF, 3 runs (11 to 26 atoms): 879 to 8,035 s each on 8 vCPUs (AMD EPYC).", "search over shapes, conformers and spins, with the learned potential OrbMol-v2, 2 runs (11 to 17 atoms): 61 to 73 s each on 4 vCPUs (AMD EPYC).", "ωB97X-D3(BJ) relaxations and vibrations, and single points in four functionals, in PySCF (32 atoms): 6,096 s on 16 vCPUs (Intel Xeon).", "search for a reaction's path, with the learned potential OrbMol-v2 (43 atoms): 4,092 s on 16 vCPUs (AMD EPYC).", "ωB97X-D3(BJ) saddle search and vibrations, and single points in four functionals, in PySCF, 2 runs (43 atoms): 18,006 to 21,770 s each on 32 vCPUs (AMD EPYC, Intel Xeon).", "ωB97X-D3(BJ) relaxation of a complex, its vibrations, and single points in four functionals, in PySCF, 2 runs (43 atoms): 19,352 to 26,246 s each on 32 vCPUs (Intel Xeon)."]}